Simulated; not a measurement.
{"reaction": "GeCl4 + BBr3 → GeBrCl3 + BBr2Cl", "what": "Exchange of ligands in the gas: Cl on Ge changes places with Br on the B of BBr3.", "about": "One reaction of two uncharged molecules in the gas. The first is a precursor for atomic layer or chemical vapour deposition, a fragment of one or the product of its earlier exchanges, and the other a co-reactant, etchant, by-product or radical that it may meet. Such reactions run where doses overlap, and are only analogues of those on a surface. The reaction was listed by rule, so the same pair may react faster in another way, and its molecules may never have been made. Each is taken as a monomer, though some, such as BH3 and many of Al's, dimerise. Formulas show which atoms are joined, and no multiple bonds.", "method": {"program": "PySCF 2.15.1, in Gaussian basis sets with density fitting. Elements beyond Kr have scalar-relativistic core potentials, and lighter ones no relativity.", "search": "The learned potential OrbMol-v2 searched each molecule's shapes, conformers and spins. It sought the path from random guesses with the bonds half made, and by drawing the free molecules together, and followed each saddle down on both sides. Isomers of one complex are taken to interconvert freely.", "structures": "The lowest few forms of each molecule and the lowest path's saddles were relaxed in ωB97X-D3(BJ), in def2-TZVP with def2-SVP on C and H. So were that path's intermediates, and the reactants' complex and the deepest one where the potential binds them by over 34 kJ/mol, in one whole spin. That functional also gave the harmonic vibrations (by finite differences), the dipoles, the Mayer bond orders and the Hirshfeld charges, whose free atoms are spherical, spin-restricted Hartree–Fock ones.", "energies": "Single points on those structures in def2-TZVPD, with no counterpoise correction. ωB97M-V is the main method, and each molecule has the spin that is lowest in it. Open shells are unrestricted, and so is a singlet saddle, pair's complex or molecule with a partly filled d shell, where ωB97X-D3(BJ) finds that lower. Those states were tested for stability only in that functional, from which the others start. The d⁰ molecules of Cr, Ru and Os were tested too, unless a doubt says otherwise, but are taken as open shells only where all four functionals prefer that by 8 kJ/mol or more, since exact exchange favours it. Other singlet molecules are restricted and untested. r²SCAN has no exact exchange, and usually puts barriers too low. Spin–orbit coupling is left out, but for the levels of free O, OH and halogen atoms, which are from separate first-order PBE0 runs in our DFT code.", "CCSD(T)": "On restricted Hartree–Fock orbitals with a frozen core, in def2-TZVPP, plus MP2's change on going to def2-QZVPP. It isn't extrapolated to a complete basis. Transition metals' outer s and p shells, and the d shells of Ga to Br and In to I, are correlated in these valence bases with no counterpoise correction, which overbinds their saddles and complexes (by up to 26 kJ/mol, or 39%, in a few tests in MP2).", "thermal_terms": "Ideal gases at 1 bar, of rigid rotors with unscaled harmonic vibrations, each in one conformer. The entropy of modes under about 100 cm⁻¹ is damped by Grimme's formula. All the methods share these terms.", "rates": "Transition-state theory from the free reactants over each saddle, with Eckart's tunnelling. That is in series with their meeting, as hard spheres 5 Å across, and with the products' parting, by detailed balance with such a meeting (or for a single product, with its falling apart at kT/h). They're forward rates, in the limit of high pressure, with any complex in a steady state. An error of 10 kJ/mol changes one eightfold at 300 °C. The shared entropies' error can be tenfold too, and isn't in the spread."}, "known_errors": ["Against measurements on small molecules, ωB97M-V missed three of our five marks. Its reaction enthalpies are off by 7 kJ/mol on average (8%) in 27 cases with no transition metal, which passed, and by 20 (24%) in 14 with one, which missed. Its 16 rates of abstraction are off threefold on average, which passed. Its 12 other rates are off twentyfold, and their changes between like cases by 106%, which missed. The worst are its only two of transition metals: Ti(NMe2)4 with NH3 is ten million times too slow, for no known reason, and Fe(CO)4 with H2, which changes spin, 20,000 times too fast. Its 20 activation energies are off by 7 kJ/mol (42%), which missed. In that order CCSD(T), which lacks that Ti case, is off by 6%, 16%, elevenfold, eightfold and 21%. Four more cases have no calculated rate. Nearly all the rates are of silanes and germanes, and none is of Mo, W, Ru, Rh or Ir, nor of an exchange between centres, a silylation, an addition to an oxo or a transfer of O.", "In 47 random cases with a rate, most of them small, a separate search from other random starts gave one over ten times higher in 1 (2%), by 300,000 times, and over ten times lower in 2.", "DFT refines only the potential's lowest saddle for a stage, unless that fails. "], "molecules": {"GeCl4": {"spin": "singlet", "reacting_bonds": ["Ge–Cl 2.11 Å, order 1.12"], "charges_e": ["Ge +0.42"], "dipole_D": 0.0, "symmetry_number": 12}, "BBr3": {"spin": "singlet", "reacting_bonds": ["B–Br 1.89 Å, order 1.38"], "charges_e": ["B +0.09"], "dipole_D": 0.0, "symmetry_number": 6}, "GeBrCl3": {"spin": "singlet", "reacting_bonds": ["Ge–Br 2.26 Å, order 1.11"], "charges_e": ["Ge +0.40"], "dipole_D": 0.35, "symmetry_number": 3}, "BBr2Cl": {"spin": "singlet", "reacting_bonds": ["B–Cl 1.73 Å, order 1.36"], "charges_e": ["B +0.11"], "dipole_D": 0.04, "symmetry_number": 2}}, "reaction_enthalpy_at_298_K_kJ_mol": {"ωB97M-V": -18.1, "PW6B95-D3(BJ)": -18.6, "PBE0-D3(BJ)": -18.2, "r²SCAN-D4": -17.6, "CCSD(T)": -15.2, "range": "3.4 kJ/mol, 19% of their mean size", "signs": "agree"}, "of_which_zero_point_kJ_mol": 0.3, "reaction_entropy_at_298_K_J_mol_K": 20.1, "ωB97M-V_reaction_free_energy_at_1_bar_kJ_mol": {"100 °C": -25.5, "200 °C": -27.4, "300 °C": -29.3, "400 °C": -31.2}, "paths": [{"whole_spin": "singlet", "tries": 192, "path": "The lowest found. A lower one may exist.", "stages": [{"saddle_between": "the reactants' complex and the products' complex, by descents in DFT", "imaginary_mode_cm-1": "72i", "enthalpy_over_the_free_reactants_at_298_K_kJ_mol": {"ωB97M-V": 101.3, "PW6B95-D3(BJ)": 97.6, "PBE0-D3(BJ)": 91.1, "r²SCAN-D4": 100.5, "CCSD(T)": 108.0, "range": "16.9 kJ/mol, 17% of their mean size", "signs": "agree"}, "of_which_zero_point_kJ_mol": 1.5, "entropy_at_298_K_J_mol_K": -169.2, "parting": ["Ge–Cl 2.39 Å, order 0.58", "B–Br 2.08 Å, order 0.89"], "forming": ["Ge–Br 2.56 Å, order 0.58", "B–Cl 1.94 Å, order 0.85"], "charge_on_the_first_reactants_atoms_e": 0.12, "structure_Å": "Cl 0.00 0.00 0.00; Ge 1.09 -0.97 1.56; Cl 3.05 -0.23 1.74; Cl 1.21 -3.01 2.80; Cl -0.04 -0.22 3.22; Br 1.62 -2.79 -0.16; B 2.11 -4.04 1.42; Br 4.03 -4.04 1.73; Br 1.27 -5.77 1.23"}]}], "rates": {"°C": [100, 200, 300, 400], "log10_rate_constant_cm3_per_molecule_and_s": {"ωB97M-V": [-29.5, -26.4, -24.4, -22.9], "PW6B95-D3(BJ)": [-29.0, -26.0, -24.1, -22.6], "PBE0-D3(BJ)": [-28.1, -25.3, -23.5, -22.1], "r²SCAN-D4": [-29.4, -26.3, -24.3, -22.9], "CCSD(T)": [-30.5, -27.2, -25.0, -23.5], "range": [2.4, 1.9, 1.5, 1.4]}, "ωB97M-V_log10_chance_per_collision": [-19.8, -16.8, -14.8, -13.4], "ωB97M-V_limited_at_300_°C_by": "a saddle", "ωB97M-V_tunnelling_factor_at_the_highest_saddle": [1.0, 1.0, 1.0, 1.0]}, "run_times": ["search over shapes, conformers and spins, with the learned potential OrbMol-v2, 4 runs (4 to 5 atoms): 12 to 15 s each on 4 vCPUs (AMD EPYC, Intel Xeon).", "ωB97X-D3(BJ) relaxations and vibrations, and single points in four functionals, in PySCF, 4 runs (4 to 5 atoms): 113 to 206 s each on 8 vCPUs (AMD EPYC).", "search for a reaction's path, with the learned potential OrbMol-v2, 2 runs (9 atoms): 144 to 177 s each on 16 vCPUs (AMD EPYC, Intel Xeon).", "ωB97X-D3(BJ) saddle search and vibrations, and single points in four functionals, in PySCF (9 atoms): 5,716 s on 16 vCPUs (Intel Xeon).", "CCSD(T) in a triple-zeta basis, and MP2 in that and a quadruple-zeta one, in PySCF (9 atoms): 4,973 s on 32 vCPUs (AMD EPYC).", "CCSD(T) in a triple-zeta basis, and MP2 in that and a quadruple-zeta one, in PySCF, 4 runs (4 to 5 atoms): 172 to 276 s each on 8 vCPUs (AMD EPYC)."]}